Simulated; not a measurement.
{"formula": "Zr3Mn3Ge2Si", "space_group": "P-62m", "property": "Bader charges", "method": {"name": "r²SCAN, with Bader's analysis of the density", "program": "our DFT code", "known_error": "In our tests on over 100 crystals, our DFT code's and VASP's mean charges of an element differed by 0.01 e in the median, and by about 0.3 e at most, in perchlorates, where our DFT code's match a calculation with all the electrons."}, "notes": ["A Bader charge is not an oxidation state: in a salt it's usually smaller, and in an alloy it also counts how the atoms share the space.", "Our own script averages the atoms' charges, and gives any maximum of the density on a bond between two like atoms of a non-metal or metalloid to those atoms.", "Electrons between the atoms, as in an electride, count as an atom's unless the density has a maximum there.", "The remaining notes are on the crystal's structure and ground state.", "r²SCAN can give a metal moments that are too large, or that the real one lacks, and can choose the wrong order.", "r²SCAN's large moments on Mn made several metals' volumes over 5% too large in our tests."], "structure": {"cell": {"a": 6.766, "c": 3.806}, "sites": [["Zr", "3f", 0.4107, 0, 0], ["Mn", "3g", 0.762, 0, 0.5], ["Ge", "2d", "1/3", "2/3", 0.5], ["Si", "1a", 0, 0, 0]], "relaxed_in": "r²SCAN", "starting_structure": "a guess, made by putting other elements into another crystal's structure, and relaxing or resizing it with learned potentials"}, "values": {"mean_charges_e": {"Zr": 1.42, "Mn": 0.13, "Ge": -1.66, "Si": -1.34}, "mean_basin_volumes_Å3": {"Zr": 14.9, "Mn": 14.2, "Ge": 22.3, "Si": 19.0}}, "ground_state": {"method": "r²SCAN", "program": "our DFT code", "energy_above_hull_meV_per_atom": 0, "magnetic_order": "ferromagnetic"}, "run_times": {"this_property": ["Our DFT code, r²SCAN single point with Bader charges (9 atoms, 832 k-points, spin-polarised): 1.9 min on 4 vCPUs (AMD EPYC)."]}}